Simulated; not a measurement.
{"series": "Local modes of B_Si–Cu_i(0) across hosts", "what_changes": "the host", "about": "These values are gathered from the members' own records, and the series may have further members that aren't given here. A pair of members is compared in the methods that have both. The methods disagree on it if two put it in opposite orders, each by more than any stated margin, and it's otherwise too close to tell if one is within that margin. Signs are counted likewise. A percentage is null where the mean size is within the margin. Agreement between methods doesn't show that they're right.", "quantities": [{"quantity": "the harmonic wavenumber of the highest local vibrational mode of the defect's light atoms and their neighbours, in cm⁻¹", "methods_and_checks": ["Plane-wave PAW DFT in VASP, by finite displacements, in cells of 64 to 224 sites. Each method relaxes the defect itself, on one fixed lattice. A mode counts as local only outside the host's phonon bands, so a defect with none may still vibrate faster than one whose mode lies in a gap between them. Another method's value is for the mode that is highest in r²SCAN, though it may not be that method's own highest. It's r²SCAN's value times their ratio, which may be from a smaller cell or fewer k-points. A small v is a vacancy. For modes of heavier atoms, r²SCAN passed a check against 45 measured lines in semiconductors, with none in an oxide. It found no mode for one. Its harmonic values of the rest were 2.0% off on average and 9% at worst, and its changes between defects in one host were 8% off, with the right sign in 269 of the 270 that were over 3%. HSE06 was about 2% off, and PBEsol and RPBE 3 to 4% too low."], "members": [{"member": "silicon", "note": "In r²SCAN it lies 35% above the host's phonon bands. The light atom with the largest share is B (88%), which is nearest to Si at 2.06 Å and Cu at 2.09 Å.", "r²SCAN": 701.0, "HSE06": 701.0, "PBEsol": 692.0, "RPBE": 689.0}, {"member": "α-quartz SiO₂", "note": "In r²SCAN it lies in the gap between the host's phonon bands, from 861 to 1062 cm⁻¹. It's mostly a motion of the atoms about the light ones.", "r²SCAN": 1023.0, "HSE06": 1041.0, "PBEsol": 1005.0, "RPBE": 984.0}], "agreement": {"margin": 10.0, "all methods": {"on_each_member's_sign": {"agree": 2, "disagree": 0}, "on_each_pair's_order": {"agree": 1, "disagree": 0}}, "HSE06 against r²SCAN": {"on_each_member's_sign": {"agree": 2, "disagree": 0}, "on_each_pair's_order": {"agree": 1, "disagree": 0}, "mean_difference": 9.0, "mean_absolute_difference_as_percent_of_the_mean_size": 1.0, "mean_absolute_difference_in_changes_between_members_as_percent_of_their_mean_size": 5.6}, "PBEsol against r²SCAN": {"on_each_member's_sign": {"agree": 2, "disagree": 0}, "on_each_pair's_order": {"agree": 1, "disagree": 0}, "mean_difference": -13.5, "mean_absolute_difference_as_percent_of_the_mean_size": 1.6, "mean_absolute_difference_in_changes_between_members_as_percent_of_their_mean_size": 2.8}, "RPBE against r²SCAN": {"on_each_member's_sign": {"agree": 2, "disagree": 0}, "on_each_pair's_order": {"agree": 1, "disagree": 0}, "mean_difference": -25.5, "mean_absolute_difference_as_percent_of_the_mean_size": 3.0, "mean_absolute_difference_in_changes_between_members_as_percent_of_their_mean_size": 8.4}}}]}